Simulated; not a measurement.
{"material": "R3m CsGeI₃(11-20) on Pnma MoO₃(100)", "family": "junctions of semiconductors and insulators", "design": {"substrate": "MoO3", "film": "CsGeI3", "fit": 1}, "method": "One abrupt interface between two stoichiometric slabs in vacuum, at 0 K, with the film strained to the substrate. Indices are on the axes of each space group's standard setting. Each crystal was relaxed beforehand in r²SCAN+rVV10 in VASP. The learned potential PET-MAD ranked its faces and endings, and with D3 chose the arrangement, and but for magnetic metals and some other magnets set the film's thinning and inner displacements and each slab's far face, which DFT holds as they are. r²SCAN+rVV10 in our DFT code (PAW, 480 eV, dipole correction) relaxed up to 6 Å on each side of the interface, and the same atoms of each slab alone, for up to three pairs of endings. The values are those of the pair with the highest work of separation less the cost of its two cuts, which is the potential's less what the bare slabs gain in DFT. Band edges are those of the unstrained bulk crystals in HSE06, plus any spin–orbit shift from r²SCAN in VASP, lined up by the atoms' potentials in each slab's middle, and followed to the interface along any field there.", "check_against_measurements": {"summary": "The valence offsets were compared with published measurements on 103 pairs, whatever face was measured, and the conduction offsets on 40, many of them derived from measured gaps. They were 0.91 and 0.93 eV off (root mean square). Half of the valence offsets were within 0.38 eV, but 19 missed by over 1 eV, and the worst by 3.9 eV. Sorted afterwards, those with a face that is said to be made neutral by a partly filled plane, or with a warning of a field, did no better than predicting no change, and those with a gap of over 6 eV were about 1.2 eV off. The work and the dipole are unchecked. About a fifth of the library was added after this comparison: most of its magnets, ordered alloys and semimetals, every crystal of over 24 atoms, and those with Pr, Nd or a noble gas.", "properties": {"valence offset": {"bar": "missed, with a mean error in a change of 0.92 eV, against a bar of 0.35 and 1.76 for predicting no change", "least_change_taken_as_resolved": "0.95 eV"}, "conduction offset": {"bar": "missed, with a mean error in a change of 0.70 eV, against a bar of 0.35 and 1.42 for predicting no change", "least_change_taken_as_resolved": "0.95 eV"}}}, "warnings": ["Nothing tests how far the two crystals would react in time, or whether this interface could be grown. Other faces, endings or oxygen contents can give very different values."], "caution": "Some of these results are doubtful; see the notes after them.", "substrate": {"formula": "MoO3", "space_group": "Pnma", "lattice_lengths_A": [13.616, 3.687, 3.901], "face": "(100)", "cells_in_the_ending": 1, "outer_planes_before_relaxing": "O, MoO at 1.8 Å, O at 2.2 Å", "on_the_relaxed_bare_face": "each element's outermost atom lies at a depth of 0.0 Å for O and 1.7 Å for Mo", "hse06_gap_eV": 3.2, "r2scan_rvv10_gap_without_spin_orbit_coupling_eV": 2.25, "spin_orbit_coupling_included": true, "bare_ionisation_energy_eV": 9.53, "bare_electron_affinity_eV": 6.32}, "film": {"formula": "CsGeI3", "space_group": "R3m", "lattice_lengths_A": [8.339, 8.339, 10.515], "face": "(11-20)", "cells_in_the_ending": 1, "outer_planes_before_relaxing": "I, CsGeI at 2.1 Å (the cut goes through a plane of I₂, and leaves it partly filled, with I)", "on_the_relaxed_bare_face": "each element's outermost atom lies at a depth of 0.0 Å for I, 1.6 Å for Ge and 2.1 Å for Cs", "note": "The lattice lengths are the unstrained crystal's, and the bare levels the strained film's.", "hse06_gap_eV": 1.07, "r2scan_rvv10_gap_without_spin_orbit_coupling_eV": 0.84, "spin_orbit_coupling_included": true, "bare_ionisation_energy_eV": 5.2, "bare_electron_affinity_eV": 4.14}, "fit": "2 cells of CsGeI₃(11-20) on 7 of MoO₃(100), with [1-102] along [012], in 100.7 Å² and 228 atoms; the film is strained by +3.8% and −4.2% in the plane and +0.8% along its normal", "values": {"valence_offset_eV": 3.41, "conduction_offset_eV": 1.28, "work_of_separation_J_per_m2": 0.11, "shortest_distance_across_A": 3.05, "interface_dipole_eV": -0.91, "alignment": "a broken gap (type III), with the lower conduction edge in MoO₃ and the higher valence edge in CsGeI₃"}, "standard_errors": {"valence_offset_eV": 0.2, "conduction_offset_eV": 0.2, "interface_dipole_eV": 0.2}, "definitions": {"valence_offset_eV": "The film's valence edge less the substrate's.", "conduction_offset_eV": "The film's conduction edge less the substrate's.", "work_of_separation_J_per_m2": "The energy to part the interface into two relaxed slabs, with the film still strained.", "shortest_distance_across_A": "The shortest distance between an atom of the substrate and one of the film.", "interface_dipole_eV": "How far joining raises the film's levels against the substrate's, from where a common vacuum level puts them.", "standard_errors": "Rough allowances for tied endings, a field in a slab, charge in r²SCAN's bands or a semimetal's gap on the k-mesh. They aren't statistical, and leave out the method's own error."}, "search": ["the learned potential PET-MAD, with D3's dispersion, relaxed 32 placings, and has a work of separation of 0.23 J/m² for this one", "MoO₃ ends, before relaxing and in one cell of its face, in O, MoO at 1.8 Å, O at 2.2 Å", "CsGeI₃ ends, before relaxing and in one cell of its face, in I, CsGeI at 2.1 Å (the cut goes through a plane of I₂, and leaves it partly filled, with I)"], "other_endings": [], "bonding": "shortest distance across 3.05 Å (I–O, the film's atom first); contacts within 1.17 times their covalent radii and 0.7 Å of both atoms' shortest: Cs–O 2.0 per nm² at 3.20–3.21 Å", "structure": {"cell_A": [[3.687, 7.803, 0.0], [-11.061, 3.901, 0.0], [0.0, 0.0, 60.48]], "symbols": "O Mo O O O O Mo O O Mo O O O O Mo O O Mo O O O O Mo O O Mo O O O O Mo O O Mo O O O O Mo O O Mo O O O O Mo O O Mo O O O O Mo O O Mo O O O O Mo O O Mo O O O O Mo O O Mo O O O O Mo O O Mo O O O O Mo O O Mo O O O O Mo O O Mo O O O O Mo O O Mo O O O O Mo O O Mo O O O O Mo O O Mo O O O O Mo O O Mo O O O O Mo O O Mo O O O O Mo O O Mo O O O O Mo O O Mo O O O O Mo O O Mo O O O O Mo O I Cs Ge I I I Cs Ge I I I Cs Ge I I I Cs Ge I I I Cs Ge I I I Cs Ge I I I Cs Ge I I I Cs Ge I I I Cs Ge I I I Cs Ge I I I Cs Ge I I I Cs Ge I I", "substrate_atoms": 168, "positions_from_the_learned_potential_A": [[-6.45, 4.01, 6.98], [-6.45, 4.18, 8.64], [-6.46, 5.92, 8.86], [-4.61, 3.89, 9.18], [-6.46, 7.8, 11.02], [-4.61, 5.78, 11.32], [-4.61, 7.51, 11.54], [-4.61, 7.67, 13.21], [-6.45, 5.72, 13.8], [-6.45, 5.55, 15.47], [-6.45, 7.72, 15.69], [-4.61, 5.85, 16.0], [-6.45, 5.85, 17.82], [-4.61, 3.98, 18.13], [-4.61, 6.15, 18.35], [-4.61, 5.99, 20.02], [-6.45, 4.04, 20.61], [-6.46, 4.17, 22.27], [-6.45, 5.9, 22.54], [-4.61, 3.88, 22.83], [-6.46, 7.78, 24.78], [-4.62, 5.75, 25.14], [-4.6, 7.49, 25.29], [-4.56, 7.74, 26.95], [-6.45, 7.92, 6.98], [-6.45, 8.09, 8.64], [-6.46, 9.82, 8.86], [-4.61, 7.79, 9.18], [-10.14, 3.9, 11.02], [-4.61, 9.68, 11.32], [-8.3, 3.61, 11.54], [-8.3, 3.77, 13.21], [-6.45, 9.62, 13.8], [-6.45, 9.45, 15.47], [-10.14, 3.82, 15.69], [-4.61, 9.75, 16.0], [-6.45, 9.75, 17.82], [-4.61, 7.89, 18.13], [-4.61, 10.05, 18.35], [-4.61, 9.89, 20.02], [-6.45, 7.94, 20.61], [-6.46, 8.07, 22.27], [-6.45, 9.8, 22.54], [-4.61, 7.78, 22.84], [-10.13, 3.87, 24.77], [-4.6, 9.67, 25.08], [-8.3, 3.59, 25.32], [-8.34, 3.78, 27.0], [-2.77, 4.01, 6.98], [-2.77, 4.18, 8.64], [-2.77, 5.92, 8.86], [-0.93, 3.89, 9.18], [-2.77, 7.8, 11.02], [-0.93, 5.78, 11.32], [-0.92, 7.51, 11.54], [-0.92, 7.67, 13.21], [-2.77, 5.72, 13.8], [-2.77, 5.55, 15.47], [-2.77, 7.72, 15.69], [-0.92, 5.85, 16.0], [-2.77, 5.85, 17.82], [-0.92, 3.98, 18.13], [-0.92, 6.15, 18.35], [-0.92, 5.99, 20.02], [-2.77, 4.04, 20.61], [-2.77, 4.17, 22.27], [-2.77, 5.9, 22.53], [-0.92, 3.89, 22.81], [-2.77, 7.76, 24.75], [-0.92, 5.75, 25.18], [-0.92, 7.5, 25.3], [-0.95, 7.77, 26.95], [-2.77, 7.92, 6.98], [-2.77, 8.09, 8.64], [-2.77, 9.82, 8.86], [-0.93, 7.79, 9.18], [-6.46, 3.9, 11.02], [-4.61, 1.88, 11.32], [-4.61, 3.61, 11.54], [-4.61, 3.77, 13.21], [-2.77, 9.62, 13.8], [-2.77, 9.45, 15.47], [-6.45, 3.82, 15.69], [-4.61, 1.95, 16.0], [-2.77, 9.75, 17.82], [-0.92, 7.89, 18.13], [-4.61, 2.25, 18.35], [-4.61, 2.08, 20.02], [-2.77, 7.94, 20.61], [-2.77, 8.07, 22.27], [-2.76, 9.8, 22.53], [-0.92, 7.76, 22.83], [-6.46, 3.88, 24.78], [-4.61, 1.85, 24.98], [-4.61, 3.57, 25.28], [-4.57, 3.66, 26.96], [-10.14, 4.01, 6.98], [-10.14, 4.18, 8.64], [0.92, 2.02, 8.86], [-8.3, 3.89, 9.18], [0.92, 3.9, 11.02], [-8.3, 5.78, 11.32], [-8.3, 7.51, 11.54], [-8.3, 7.67, 13.21], [-10.14, 5.72, 13.8], [-10.14, 5.55, 15.47], [0.92, 3.82, 15.69], [-8.3, 5.85, 16.0], [0.92, 1.95, 17.82], [-8.3, 3.98, 18.13], [-8.3, 6.15, 18.35], [-8.3, 5.99, 20.02], [-10.14, 4.04, 20.61], [-10.14, 4.17, 22.27], [0.91, 2.0, 22.54], [-8.3, 3.88, 22.8], [0.92, 3.88, 24.82], [-8.3, 5.76, 25.04], [-8.29, 7.48, 25.34], [-8.27, 7.55, 27.01], [0.92, 4.01, 6.98], [0.92, 4.18, 8.64], [0.92, 5.92, 8.86], [-8.3, 7.79, 9.18], [0.92, 7.8, 11.02], [-8.3, 9.68, 11.32], [2.76, 7.51, 11.54], [2.77, 7.67, 13.21], [0.92, 5.72, 13.8], [0.92, 5.55, 15.47], [0.92, 7.72, 15.69], [-8.3, 9.75, 16.0], [0.92, 5.85, 17.82], [-8.3, 7.89, 18.13], [2.77, 6.15, 18.35], [2.77, 5.99, 20.02], [0.92, 4.04, 20.61], [0.92, 4.17, 22.27], [0.92, 5.9, 22.54], [-8.3, 7.78, 22.8], [0.92, 7.77, 24.77], [-8.29, 9.67, 25.18], [2.76, 7.51, 25.31], [2.79, 7.78, 26.96], [0.92, 7.92, 6.98], [0.92, 8.09, 8.64], [-2.77, 2.02, 8.86], [2.76, 7.79, 9.18], [-2.77, 3.9, 11.02], [-0.93, 1.88, 11.32], [-0.92, 3.61, 11.54], [-0.92, 3.77, 13.21], [-2.77, 1.82, 13.8], [-2.77, 1.65, 15.47], [-2.77, 3.82, 15.69], [-0.92, 1.95, 16.0], [-2.77, 1.95, 17.82], [2.77, 7.89, 18.13], [-0.92, 2.25, 18.35], [-0.92, 2.08, 20.02], [0.92, 7.94, 20.61], [0.92, 8.06, 22.27], [-2.77, 1.99, 22.54], [2.76, 7.76, 22.83], [-2.76, 3.88, 24.76], [-0.92, 1.85, 24.94], [-0.94, 3.55, 25.29], [-1.01, 3.54, 26.97], [-1.15, 1.06, 53.5], [-0.73, 8.48, 51.33], [-0.31, 3.1, 51.9], [-2.6, 4.61, 51.83], [-0.72, 1.77, 49.52], [1.17, 5.55, 49.53], [-2.6, 4.55, 47.44], [1.72, 7.27, 47.44], [-0.7, 8.53, 47.45], [1.12, 5.57, 45.37], [-0.72, 1.67, 45.31], [-0.76, 8.46, 43.24], [-0.12, 3.37, 43.24], [-2.55, 4.63, 43.24], [-0.72, 1.66, 41.16], [1.12, 5.57, 41.11], [-2.6, 4.55, 39.04], [1.72, 7.27, 39.03], [-0.7, 8.53, 39.04], [1.12, 5.57, 36.96], [-0.72, 1.67, 36.91], [-0.76, 8.46, 34.84], [-0.12, 3.37, 34.83], [-2.55, 4.63, 34.84], [-0.67, 1.59, 32.81], [1.07, 5.67, 32.88], [-2.67, 4.36, 30.96], [1.44, 7.14, 30.57], [-0.77, 8.71, 30.68], [0.45, 5.33, 28.95], [-6.68, 3.01, 53.5], [-6.26, 10.43, 51.33], [-5.84, 5.05, 51.9], [-8.13, 6.56, 51.83], [-6.25, 3.72, 49.52], [-4.36, 7.5, 49.53], [-8.13, 6.51, 47.44], [-3.81, 9.22, 47.44], [-6.23, 10.48, 47.45], [-4.41, 7.52, 45.37], [-6.25, 3.62, 45.31], [-6.29, 10.41, 43.24], [-5.65, 5.32, 43.24], [-8.08, 6.58, 43.24], [-6.25, 3.61, 41.16], [-4.41, 7.52, 41.11], [-8.13, 6.51, 39.04], [-3.81, 9.22, 39.03], [-6.23, 10.48, 39.04], [-4.41, 7.52, 36.96], [-6.25, 3.62, 36.91], [-6.29, 10.41, 34.84], [-5.65, 5.32, 34.83], [-8.08, 6.58, 34.84], [-6.3, 3.57, 32.89], [-4.3, 7.59, 32.8], [-9.33, 5.67, 29.65], [-4.43, 8.18, 30.08], [-6.56, 9.82, 30.27], [-5.66, 5.9, 29.4]], "relaxed_positions_A": [[-6.45, 4.01, 6.98], [-6.45, 4.18, 8.64], [-6.46, 5.92, 8.86], [-4.61, 3.89, 9.18], [-6.46, 7.8, 11.02], [-4.61, 5.78, 11.32], [-4.61, 7.51, 11.54], [-4.61, 7.67, 13.21], [-6.45, 5.72, 13.8], [-6.45, 5.55, 15.47], [-6.45, 7.72, 15.69], [-4.61, 5.85, 16.0], [-6.45, 5.85, 17.82], [-4.61, 3.98, 18.13], [-4.61, 6.15, 18.35], [-4.61, 5.99, 20.02], [-6.45, 4.04, 20.61], [-6.45, 4.2, 22.27], [-6.46, 5.93, 22.5], [-4.61, 3.92, 22.8], [-6.45, 7.8, 24.65], [-4.61, 5.77, 25.05], [-4.6, 7.52, 25.16], [-4.53, 7.8, 26.81], [-6.45, 7.92, 6.98], [-6.45, 8.09, 8.64], [-6.46, 9.82, 8.86], [-4.61, 7.79, 9.18], [-10.14, 3.9, 11.02], [-4.61, 9.68, 11.32], [-8.3, 3.61, 11.54], [-8.3, 3.77, 13.21], [-6.45, 9.62, 13.8], [-6.45, 9.45, 15.47], [-10.14, 3.82, 15.69], [-4.61, 9.75, 16.0], [-6.45, 9.75, 17.82], [-4.61, 7.89, 18.13], [-4.61, 10.05, 18.35], [-4.61, 9.89, 20.02], [-6.45, 7.94, 20.61], [-6.45, 8.09, 22.27], [-6.45, 9.83, 22.5], [-4.61, 7.8, 22.82], [-10.14, 3.88, 24.61], [-4.6, 9.7, 24.94], [-8.29, 3.63, 25.15], [-8.35, 3.82, 26.82], [-2.77, 4.01, 6.98], [-2.77, 4.18, 8.64], [-2.77, 5.92, 8.86], [-0.93, 3.89, 9.18], [-2.77, 7.8, 11.02], [-0.93, 5.78, 11.32], [-0.92, 7.51, 11.54], [-0.92, 7.67, 13.21], [-2.77, 5.72, 13.8], [-2.77, 5.55, 15.47], [-2.77, 7.72, 15.69], [-0.92, 5.85, 16.0], [-2.77, 5.85, 17.82], [-0.92, 3.98, 18.13], [-0.92, 6.15, 18.35], [-0.92, 5.99, 20.02], [-2.77, 4.04, 20.61], [-2.77, 4.2, 22.27], [-2.77, 5.93, 22.5], [-0.92, 3.92, 22.81], [-2.76, 7.78, 24.6], [-0.93, 5.76, 25.08], [-0.93, 7.52, 25.17], [-0.99, 7.81, 26.81], [-2.77, 7.92, 6.98], [-2.77, 8.09, 8.64], [-2.77, 9.82, 8.86], [-0.93, 7.79, 9.18], [-6.46, 3.9, 11.02], [-4.61, 1.88, 11.32], [-4.61, 3.61, 11.54], [-4.61, 3.77, 13.21], [-2.77, 9.62, 13.8], [-2.77, 9.45, 15.47], [-6.45, 3.82, 15.69], [-4.61, 1.95, 16.0], [-2.77, 9.75, 17.82], [-0.92, 7.89, 18.13], [-4.61, 2.25, 18.35], [-4.61, 2.08, 20.02], [-2.77, 7.94, 20.61], [-2.76, 8.1, 22.28], [-2.76, 9.83, 22.5], [-0.92, 7.79, 22.81], [-6.45, 3.9, 24.65], [-4.61, 1.87, 24.87], [-4.6, 3.6, 25.17], [-4.55, 3.65, 26.84], [-10.14, 4.01, 6.98], [-10.14, 4.18, 8.64], [0.92, 2.02, 8.86], [-8.3, 3.89, 9.18], [0.92, 3.9, 11.02], [-8.3, 5.78, 11.32], [-8.3, 7.51, 11.54], [-8.3, 7.67, 13.21], [-10.14, 5.72, 13.8], [-10.14, 5.55, 15.47], [0.92, 3.82, 15.69], [-8.3, 5.85, 16.0], [0.92, 1.95, 17.82], [-8.3, 3.98, 18.13], [-8.3, 6.15, 18.35], [-8.3, 5.99, 20.02], [-10.14, 4.04, 20.61], [-10.14, 4.19, 22.27], [0.92, 2.03, 22.5], [-8.29, 3.91, 22.82], [0.92, 3.89, 24.68], [-8.31, 5.78, 24.91], [-8.29, 7.52, 25.18], [-8.27, 7.57, 26.86], [0.92, 4.01, 6.98], [0.92, 4.18, 8.64], [0.92, 5.92, 8.86], [-8.3, 7.79, 9.18], [0.92, 7.8, 11.02], [-8.3, 9.68, 11.32], [2.76, 7.51, 11.54], [2.77, 7.67, 13.21], [0.92, 5.72, 13.8], [0.92, 5.55, 15.47], [0.92, 7.72, 15.69], [-8.3, 9.75, 16.0], [0.92, 5.85, 17.82], [-8.3, 7.89, 18.13], [2.77, 6.15, 18.35], [2.77, 5.99, 20.02], [0.92, 4.04, 20.61], [0.92, 4.19, 22.27], [0.92, 5.92, 22.51], [-8.3, 7.82, 22.82], [0.92, 7.77, 24.66], [-8.29, 9.68, 25.06], [2.77, 7.53, 25.17], [2.84, 7.81, 26.82], [0.92, 7.92, 6.98], [0.92, 8.09, 8.64], [-2.77, 2.02, 8.86], [2.76, 7.79, 9.18], [-2.77, 3.9, 11.02], [-0.93, 1.88, 11.32], [-0.92, 3.61, 11.54], [-0.92, 3.77, 13.21], [-2.77, 1.82, 13.8], [-2.77, 1.65, 15.47], [-2.77, 3.82, 15.69], [-0.92, 1.95, 16.0], [-2.77, 1.95, 17.82], [2.77, 7.89, 18.13], [-0.92, 2.25, 18.35], [-0.92, 2.08, 20.02], [0.92, 7.94, 20.61], [0.92, 8.09, 22.27], [-2.76, 2.02, 22.5], [2.76, 7.78, 22.81], [-2.77, 3.89, 24.62], [-0.92, 1.86, 24.82], [-0.93, 3.58, 25.16], [-1.01, 3.55, 26.84], [-1.16, 1.07, 53.34], [-0.74, 8.49, 51.17], [-0.33, 3.1, 51.75], [-2.61, 4.62, 51.67], [-0.73, 1.78, 49.37], [1.16, 5.56, 49.38], [-2.62, 4.56, 47.29], [1.71, 7.28, 47.28], [-0.72, 8.54, 47.29], [1.11, 5.58, 45.21], [-0.73, 1.68, 45.16], [-0.77, 8.47, 43.09], [-0.14, 3.38, 43.08], [-2.56, 4.64, 43.09], [-0.73, 1.67, 41.01], [1.11, 5.58, 40.95], [-2.62, 4.56, 38.88], [1.71, 7.28, 38.88], [-0.72, 8.54, 38.89], [1.11, 5.58, 36.81], [-0.73, 1.68, 36.75], [-0.77, 8.47, 34.68], [-0.14, 3.38, 34.68], [-2.56, 4.64, 34.68], [-0.62, 1.63, 32.6], [1.08, 5.7, 32.67], [-2.64, 4.48, 30.84], [1.46, 7.21, 30.43], [-0.75, 8.76, 30.54], [0.48, 5.44, 28.7], [-6.69, 3.02, 53.34], [-6.27, 10.44, 51.17], [-5.86, 5.06, 51.75], [-8.14, 6.57, 51.67], [-6.26, 3.73, 49.37], [-4.37, 7.51, 49.38], [-8.15, 6.51, 47.29], [-3.82, 9.23, 47.28], [-6.25, 10.49, 47.29], [-4.42, 7.53, 45.21], [-6.26, 3.63, 45.16], [-6.3, 10.42, 43.09], [-5.67, 5.33, 43.08], [-8.09, 6.59, 43.09], [-6.26, 3.62, 41.01], [-4.42, 7.53, 40.95], [-8.15, 6.51, 38.88], [-3.82, 9.23, 38.88], [-6.25, 10.49, 38.89], [-4.42, 7.53, 36.81], [-6.26, 3.63, 36.75], [-6.3, 10.42, 34.68], [-5.67, 5.33, 34.68], [-8.09, 6.59, 34.68], [-6.28, 3.59, 32.72], [-4.35, 7.57, 32.64], [-9.5, 5.7, 29.15], [-4.46, 8.17, 29.96], [-6.53, 9.87, 30.06], [-5.74, 5.92, 29.21]], "largest_force_eV_per_A": 0.041}, "notes_on_the_results": {"warnings": ["CsGeI₃'s bare levels, and so the dipole, are those of its partly filled plane, and may be far from a real surface's. So may the line-up, where the crystals hardly bond.", "In r²SCAN's narrower gaps the two crystals' bands overlap, so charge that passes between them may make the offsets too small.", "The joined cell has rearranged, moving an atom of I in CsGeI₃ by 2.2 Å, and another search could end elsewhere."]}, "run_times": ["structure search with the learned potential PET-MAD and D3 (228 atoms): 807 s on 16 vCPUs (AMD EPYC).", "r²SCAN+rVV10 potentials and edges of a bulk crystal in our DFT code, 2 runs (5 to 16 atoms): 6 to 18 s each on 16 vCPUs (AMD EPYC).", "HSE06 band edges of a bulk crystal in our DFT code, 2 runs (5 to 16 atoms): 12 to 13 s each on 16 vCPUs (AMD EPYC, Intel Xeon).", "r²SCAN+rVV10 relaxation of a slab in our DFT code, 3 runs (60 to 228 atoms): 71 to 1,115 s each on 16 vCPUs (AMD EPYC, Intel Xeon).", "r²SCAN+rVV10 single point of a slab in our DFT code (228 atoms): 262 s on 60 vCPUs (Intel Xeon).", "r²SCAN+rVV10 single point of a slab in our DFT code, 2 runs (60 to 168 atoms): 74 to 132 s each on 16 vCPUs (Intel Xeon)."]}